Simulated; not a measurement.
{"series": "Light impurities in Ru, at vacancies", "what_changes": "the guest", "about": "These values are gathered from the members' own records, and the series may have further members that aren't given here. A pair of members is compared in the methods that have both. The methods disagree on it if two put it in opposite orders, each by more than any stated margin, and it's otherwise too close to tell if one is within that margin. Signs are counted likewise. A percentage is null where the mean size is within the margin. Agreement between methods doesn't show that they're right.", "quantities": [{"quantity": "the static solution energy from the guest's element, with the removed atom going to its own pure element, in eV", "methods_and_checks": [{"for": ["H"], "about": "Calculated in VASP, in an ideal crystal, at r²SCAN's structures, which began from learned potentials' searches. The other methods are single points. A check against measurements of hydrogen in metals met our marks for the heats of solution, solubilities and vacancies' binding or dissociation energies."}, {"for": ["B", "C", "N", "O"], "about": "Calculated in VASP, in an ideal crystal, at r²SCAN's structures, which began from learned potentials' searches. The other methods are single points. A check against measurements of B, C, N or O in metals missed our marks for the heats of solution."}, {"for": ["F", "P", "S", "Cl", "Ar", "Br", "I"], "about": "Calculated in VASP, in an ideal crystal, at r²SCAN's structures, which began from learned potentials' searches. The other methods are single points. We found no sound measurement for this sort of guest and host, so these values are unchecked."}], "members": [{"member": "H", "note": "The guest's element is taken as H₂ gas.", "r²SCAN": 2.6, "r²SCAN+rVV10": 2.72, "PBEsol": 2.63, "RPBE": 2.59}, {"member": "B", "note": "The guest's element is taken as α-rhombohedral B.", "r²SCAN": 2.0, "r²SCAN+rVV10": 2.05, "PBEsol": 1.99, "RPBE": 1.88}, {"member": "C", "note": "The guest's element is taken as diamond, which is not its standard state.", "r²SCAN": 3.49, "r²SCAN+rVV10": 3.65, "PBEsol": 3.66, "RPBE": 3.25}, {"member": "N", "note": "The guest's element is taken as N₂ gas.", "r²SCAN": 3.4, "r²SCAN+rVV10": 3.39, "PBEsol": 3.34, "RPBE": 3.57}, {"member": "O", "note": "The guest's element is taken as O₂ gas.", "r²SCAN": 1.41, "r²SCAN+rVV10": 1.42, "PBEsol": 1.54, "RPBE": 1.7}, {"member": "F", "note": "The guest's element is taken as F₂ gas.", "r²SCAN": 1.67, "r²SCAN+rVV10": 1.71, "PBEsol": 2.1, "RPBE": 2.07}, {"member": "P", "note": "The guest's element is taken as P₂ gas, which is not its standard state. Its own record lists a doubt.", "r²SCAN": -0.61, "r²SCAN+rVV10": -0.81, "PBEsol": -1.0, "RPBE": -0.3}, {"member": "S", "note": "The guest's element is taken as S₂ gas, which is not its standard state. Its own record lists a doubt.", "r²SCAN": 1.27, "r²SCAN+rVV10": 1.12, "PBEsol": 0.85, "RPBE": 1.43}, {"member": "Cl", "note": "The guest's element is taken as Cl₂ gas. Its own record lists a doubt.", "r²SCAN": 3.63, "r²SCAN+rVV10": 3.52, "PBEsol": 3.42, "RPBE": 3.84}, {"member": "Ar", "note": "The guest's element is taken as Ar gas. Its own record lists a doubt.", "r²SCAN": 8.88, "r²SCAN+rVV10": 8.8, "PBEsol": 8.63, "RPBE": 8.92}, {"member": "Br", "note": "The guest's element is taken as Br₂ gas, which is not its standard state. Its own record lists a doubt.", "r²SCAN": 4.07, "r²SCAN+rVV10": 3.91, "PBEsol": 3.61, "RPBE": 4.13}, {"member": "I", "note": "The guest's element is taken as I₂ gas, which is not its standard state. Its own record lists a doubt.", "r²SCAN": 3.77, "r²SCAN+rVV10": 3.54, "PBEsol": 3.19, "RPBE": 3.85}], "agreement": {"margin": 0.03, "all methods": {"on_each_member's_sign": {"agree": 12, "disagree": 0}, "on_each_pair's_order": {"agree": 59, "disagree": 7}}, "r²SCAN+rVV10 against r²SCAN": {"on_each_member's_sign": {"agree": 12, "disagree": 0}, "on_each_pair's_order": {"agree": 63, "disagree": 2, "too_close_to_tell": 1}, "mean_difference": -0.0467, "mean_absolute_difference_as_percent_of_the_mean_size": 3.6, "mean_absolute_difference_in_changes_between_members_as_percent_of_their_mean_size": 6.2}, "PBEsol against r²SCAN": {"on_each_member's_sign": {"agree": 12, "disagree": 0}, "on_each_pair's_order": {"agree": 60, "disagree": 6}, "mean_difference": -0.135, "mean_absolute_difference_as_percent_of_the_mean_size": 8.5, "mean_absolute_difference_in_changes_between_members_as_percent_of_their_mean_size": 14.6}, "RPBE against r²SCAN": {"on_each_member's_sign": {"agree": 12, "disagree": 0}, "on_each_pair's_order": {"agree": 63, "disagree": 2, "too_close_to_tell": 1}, "mean_difference": 0.112, "mean_absolute_difference_as_percent_of_the_mean_size": 5.7, "mean_absolute_difference_in_changes_between_members_as_percent_of_their_mean_size": 8.9}}}, {"quantity": "the static binding energy of an interstitial guest to the vacancy, positive where they attract, in eV", "methods_and_checks": [{"for": ["H"], "about": "Calculated in VASP, in an ideal crystal, at r²SCAN's structures, which began from learned potentials' searches. The other methods are single points. A check against measurements of hydrogen in metals met our marks for the heats of solution, solubilities and vacancies' binding or dissociation energies."}, {"for": ["B", "C", "N", "O"], "about": "Calculated in VASP, in an ideal crystal, at r²SCAN's structures, which began from learned potentials' searches. The other methods are single points. A check against measurements of B, C, N or O in metals missed our marks for the heats of solution."}, {"for": ["F", "P", "S", "Cl", "Ar", "Br", "I"], "about": "Calculated in VASP, in an ideal crystal, at r²SCAN's structures, which began from learned potentials' searches. The other methods are single points. We found no sound measurement for this sort of guest and host, so these values are unchecked."}], "members": [{"member": "H", "r²SCAN": 0.5, "r²SCAN+rVV10": 0.52, "PBEsol": 0.5, "RPBE": 0.44}, {"member": "B", "r²SCAN": 1.77, "r²SCAN+rVV10": 1.94, "PBEsol": 2.07, "RPBE": 1.58}, {"member": "C", "r²SCAN": 0.95, "r²SCAN+rVV10": 1.0, "PBEsol": 0.97, "RPBE": 0.83}, {"member": "N", "r²SCAN": 1.23, "r²SCAN+rVV10": 1.3, "PBEsol": 1.27, "RPBE": 1.17}, {"member": "O", "r²SCAN": 2.55, "r²SCAN+rVV10": 2.66, "PBEsol": 2.75, "RPBE": 2.5}, {"member": "F", "r²SCAN": 4.25, "r²SCAN+rVV10": 4.39, "PBEsol": 4.53, "RPBE": 4.17}, {"member": "P", "note": "Its own record lists a doubt.", "r²SCAN": 5.82, "r²SCAN+rVV10": 6.12, "PBEsol": 6.39, "RPBE": 5.38}, {"member": "S", "note": "Its own record lists a doubt.", "r²SCAN": 4.9, "r²SCAN+rVV10": 5.15, "PBEsol": 5.31, "RPBE": 4.57}, {"member": "Cl", "note": "Its own record lists a doubt.", "r²SCAN": 5.97, "r²SCAN+rVV10": 6.18, "PBEsol": 6.23, "RPBE": 5.67}, {"member": "Ar", "note": "Its own record lists a doubt.", "r²SCAN": 8.01, "r²SCAN+rVV10": 8.23, "PBEsol": 8.18, "RPBE": 7.76}, {"member": "Br", "note": "Its own record lists a doubt.", "r²SCAN": 8.22, "r²SCAN+rVV10": 8.54, "PBEsol": 8.8, "RPBE": 7.82}, {"member": "I", "note": "Its own record lists a doubt.", "r²SCAN": 10.91, "r²SCAN+rVV10": 11.31, "PBEsol": 11.58, "RPBE": 10.23}], "agreement": {"margin": 0.03, "all methods": {"on_each_member's_sign": {"agree": 12, "disagree": 0}, "on_each_pair's_order": {"agree": 65, "disagree": 1}}, "r²SCAN+rVV10 against r²SCAN": {"on_each_member's_sign": {"agree": 12, "disagree": 0}, "on_each_pair's_order": {"agree": 66, "disagree": 0}, "mean_difference": 0.188, "mean_absolute_difference_as_percent_of_the_mean_size": 4.1, "mean_absolute_difference_in_changes_between_members_as_percent_of_their_mean_size": 3.6}, "PBEsol against r²SCAN": {"on_each_member's_sign": {"agree": 12, "disagree": 0}, "on_each_pair's_order": {"agree": 65, "disagree": 1}, "mean_difference": 0.292, "mean_absolute_difference_as_percent_of_the_mean_size": 6.4, "mean_absolute_difference_in_changes_between_members_as_percent_of_their_mean_size": 6.8}, "RPBE against r²SCAN": {"on_each_member's_sign": {"agree": 12, "disagree": 0}, "on_each_pair's_order": {"agree": 66, "disagree": 0}, "mean_difference": -0.247, "mean_absolute_difference_as_percent_of_the_mean_size": 5.4, "mean_absolute_difference_in_changes_between_members_as_percent_of_their_mean_size": 5.6}}}]}